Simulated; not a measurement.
{"material": "Cmcm BaPd(010) on I4/mcm KN₃(112)", "family": "metals on semiconductors and insulators", "design": {"substrate": "KN3", "film": "BaPd", "fit": 1}, "method": "One abrupt interface between two stoichiometric slabs in vacuum, at 0 K, with the film strained to the substrate. Each crystal was relaxed beforehand in r²SCAN+rVV10 in VASP. The learned potential PET-MAD ranked its faces and endings, and with D3 chose the arrangement, and but for a ferromagnet set the film's thinning and inner displacements and each slab's far face, which DFT holds as they are. r²SCAN+rVV10 in our DFT code (PAW, 480 eV, dipole correction) relaxed up to 6 Å on each side of the interface, and the same atoms of each slab alone, for up to three pairs of endings. The values are those of the pair with the highest work of separation less what its two cuts cost in the potential. Band edges are those of the unstrained bulk crystals in HSE06, plus any spin–orbit shift from r²SCAN in VASP, lined up by the atoms' potentials in each slab's middle, and followed to the interface along any field there.", "check_against_measurements": {"summary": "The barriers were compared with published measurements on 249 pairs, whatever face was measured and with a pair's two barriers related by its measured gap, and were 0.45 eV off for electrons and 0.53 for holes (root mean square), with the largest misses on wide gaps. Their differences between two substrates under one metal beat predicting none, though for electrons only narrowly without the gaps of over 5 eV, but those between two metals on one substrate didn't: they were 0.44 eV off against 0.38, though 70% of those measured at 0.2 eV or more had the right sign. The works were compared with those of 62 pairs, mostly from liquid drops on ceramics or glass and then raised by 28% (the median by which the solid metals' calculated surface energies exceed their liquids' measured surface tensions), and were 0.76 J/m² too high on average, most of all on nitrides, SiC and diamond, and their differences were worse than predicting none (1.04 against 0.54 J/m²). The dipole is unchecked. Where two metals' barriers were calculated to differ by 0.65 eV or more, the measured difference was typically a third of that, so a ranking of metals is the calculation's, and may not hold in real contacts. The 25 electron barriers that were calculated at 0.6 eV or less, with 1.5 eV or more for holes, were 0.5 eV too low on average. About a fifth of the library was added after this comparison: most of its magnets, ordered alloys and semimetals, every crystal of over 24 atoms, and those with Pr, Nd or a noble gas. Eleven electron barriers with those metals, seven of them Cr's, were then 0.77 eV off, or 0.43 without Cr on BN, which was 2.2 eV too low. Three more were stopped unfinished.", "properties": {"electron barrier": {"bar": "missed, with an error in a change of substrate of 0.63 eV, against a bar of 0.40 and 1.31 for predicting no change", "least_change_taken_as_resolved": "0.65 eV"}, "hole barrier": {"bar": "missed, with an error in a change of substrate of 0.80 eV, against a bar of 0.40 and 1.71 for predicting no change", "least_change_taken_as_resolved": "0.8 eV"}}, "failed": {"a barrier's change between two metals on one substrate": "an error of 0.44 eV, against a bar of 0.40 and 0.38 for predicting no change", "work of separation": "an error in a change of 1.04 J/m², against a bar of 0.45 and 0.54 for predicting no change"}}, "known_limit": "Against measurements of liquid metals on crystals with a gap, this method's works of separation did worse than predicting no change. They are those of ideal, clean faces, and can be many times the measured ones, above all on diamond, SiC and nitrides.", "warnings": ["Nothing tests whether the two crystals would react, or whether this interface could be grown. Other faces, endings or oxygen contents can give very different values."], "caution": "Some of these results are doubtful; see the notes after them.", "substrate": {"formula": "KN3", "space_group": "I4/mcm", "lattice_lengths_A": [6.058, 6.058, 6.907], "face": "(112)", "cells_in_the_ending": 1, "outer_planes_before_relaxing": "N, K₂N₄ at 0.7 Å, N at 1.5 Å, N at 2.7 Å", "hse06_gap_eV": 5.52, "spin_orbit_coupling_included": false, "bare_ionisation_energy_eV": 5.5, "bare_electron_affinity_eV": -0.02}, "film": {"formula": "BaPd", "space_group": "Cmcm", "lattice_lengths_A": [4.395, 11.812, 4.611], "face": "(010)", "cells_in_the_ending": 1, "outer_planes_before_relaxing": "Ba, Pd at 0.8 Å, Pd at 2.5 Å", "bare_work_function_eV": 2.12}, "fit": "7 cells of BaPd(010) on 3 of KN₃(112), with [10-2] along [1-31], in 141.4 Å² and 224 atoms; the film is strained by +0.8% and −1.0% in the plane and +0.2% along its normal", "values": {"electron_barrier_eV": 1.11, "hole_barrier_eV": 4.41, "work_of_separation_J_per_m2": 0.33, "shortest_distance_across_A": 2.92, "interface_dipole_eV": 1.02}, "standard_errors": {}, "definitions": {"electron_barrier_eV": "The substrate's conduction edge less the Fermi level.", "hole_barrier_eV": "The Fermi level less the substrate's valence edge.", "work_of_separation_J_per_m2": "The energy to part the interface into two relaxed slabs, with the film still strained.", "shortest_distance_across_A": "The shortest distance between an atom of the substrate and one of the film.", "interface_dipole_eV": "How far joining raises the film's levels against the substrate's, from where a common vacuum level puts them."}, "search": ["the learned potential PET-MAD, with D3's dispersion, relaxed 32 placings, and has a work of separation of 0.60 J/m² for this one", "KN₃ ends, before relaxing and in one cell of its face, in N, K₂N₄ at 0.7 Å, N at 1.5 Å, N at 2.7 Å", "BaPd ends, before relaxing and in one cell of its face, in Ba, Pd at 0.8 Å, Pd at 2.5 Å"], "other_endings": [], "bonding": "shortest distance across 2.92 Å (Ba–N, the film's atom first); contacts within 1.17 times their covalent radii and 0.7 Å of both atoms' shortest: Ba–N 6.4 per nm² at 2.92–3.35 Å, Ba–K 2.1 per nm² at 3.65–3.76 Å, Pd–K 1.4 per nm² at 3.87–3.94 Å", "structure": {"cell_A": [[5.503, 8.568, 0.0], [-11.005, 8.568, 0.0], [0.0, 0.0, 43.2]], "symbols": "N K K N N N N N N K K N N N N N N K K N N N N N N K K N N N N N N K K N N N N N N K K N N N N N N K K N N N N N N K K N N N N N N K K N N N N N N K K N N N N N N K K N N N N N N K K N N N N N N K K N N N N N N K K N N N N N N K K N N N N N N K K N N N N N N K K N N N N N N K K N N N N N N K K N N N N N N K K N N N N N N K K N N N N N Ba Pd Pd Ba Ba Pd Pd Ba Ba Pd Pd Ba Ba Pd Pd Ba Ba Pd Pd Ba Ba Pd Pd Ba Ba Pd Pd Ba Ba Pd Pd Ba Ba Pd Pd Ba Ba Pd Pd Ba Ba Pd Pd Ba Ba Pd Pd Ba Ba Pd Pd Ba Ba Pd Pd Ba", "substrate_atoms": 168, "positions_from_the_learned_potential_A": [[-4.84, 14.99, 7.02], [-3.15, 8.49, 7.59], [-3.15, 12.93, 7.59], [-5.83, 6.43, 7.64], [-0.37, 10.71, 7.62], [-0.37, 9.53, 7.62], [-0.36, 11.89, 7.61], [-6.83, 6.43, 8.26], [-2.85, 10.71, 9.42], [-0.95, 12.86, 10.26], [-0.95, 8.56, 10.26], [-3.72, 10.71, 10.2], [-3.69, 14.99, 10.27], [-3.69, 13.82, 10.27], [-9.2, 7.6, 10.27], [-4.6, 10.71, 10.98], [-6.08, 6.43, 12.23], [-4.25, 8.57, 12.97], [-4.25, 12.85, 12.97], [-7.0, 6.43, 12.97], [-1.5, 10.71, 12.97], [-1.5, 9.53, 12.97], [-1.5, 11.89, 12.97], [-7.92, 6.43, 13.71], [-3.92, 10.71, 14.92], [-2.08, 12.85, 15.66], [-2.08, 8.57, 15.66], [-4.84, 10.71, 15.66], [-4.84, 14.99, 15.66], [-4.84, 13.81, 15.66], [-4.84, 16.18, 15.66], [-0.25, 10.71, 16.4], [-7.25, 6.43, 17.61], [-5.42, 8.57, 18.35], [-5.42, 12.85, 18.35], [-8.17, 6.43, 18.35], [-2.67, 10.71, 18.35], [-2.67, 9.53, 18.35], [-2.67, 11.89, 18.35], [-3.59, 14.99, 19.09], [-5.04, 10.71, 20.45], [-3.19, 12.77, 20.95], [-3.16, 8.64, 20.95], [-0.47, 10.71, 21.2], [-5.95, 6.42, 21.27], [-5.99, 5.25, 21.25], [-5.9, 7.6, 21.29], [-1.36, 10.71, 21.98], [-8.0, 6.48, 24.77], [-0.67, 8.48, 23.65], [-0.93, 12.79, 23.85], [-3.66, 15.0, 24.84], [-3.58, 10.65, 24.2], [-3.33, 9.51, 24.25], [-3.84, 11.8, 24.16], [-4.83, 14.96, 24.91], [0.66, 6.43, 7.02], [-8.65, 8.49, 7.59], [2.35, 4.36, 7.59], [-5.83, 15.0, 7.64], [-5.87, 10.71, 7.62], [-5.87, 9.53, 7.62], [-5.87, 11.89, 7.61], [-6.83, 15.0, 8.26], [-8.35, 10.71, 9.42], [-6.45, 12.86, 10.26], [-6.45, 8.56, 10.26], [-9.23, 10.71, 10.2], [1.81, 6.42, 10.27], [1.81, 5.25, 10.27], [1.8, 7.6, 10.27], [0.9, 2.14, 10.98], [-6.08, 14.99, 12.23], [-9.75, 8.57, 12.97], [1.25, 4.28, 12.97], [4.0, 6.43, 12.97], [-7.0, 10.71, 12.97], [-7.0, 9.53, 12.97], [-7.0, 11.89, 12.97], [3.08, 6.43, 13.71], [-9.42, 10.71, 14.92], [-7.59, 12.85, 15.66], [-7.59, 8.57, 15.66], [0.67, 2.14, 15.66], [0.67, 6.43, 15.66], [0.67, 5.24, 15.66], [0.67, 7.61, 15.66], [-5.76, 10.71, 16.4], [3.76, 6.43, 17.61], [-10.92, 8.57, 18.35], [0.08, 4.28, 18.35], [2.84, 6.43, 18.35], [-8.17, 10.71, 18.35], [-8.17, 9.53, 18.35], [-8.17, 11.89, 18.35], [1.92, 6.43, 19.09], [0.5, 2.14, 20.4], [2.33, 4.23, 20.93], [-8.61, 8.65, 20.96], [-5.92, 10.71, 21.23], [-5.93, 15.0, 21.16], [-5.96, 13.83, 21.17], [-5.9, 16.18, 21.16], [-6.81, 10.71, 22.0], [3.09, 6.62, 24.39], [-6.19, 8.62, 23.89], [-6.49, 12.91, 23.75], [1.93, 6.44, 24.4], [-9.13, 10.72, 23.95], [-9.02, 9.55, 24.08], [1.77, 3.31, 23.84], [0.77, 6.26, 24.42], [-4.84, 6.43, 7.02], [2.35, 8.49, 7.59], [-3.15, 4.36, 7.59], [-0.33, 6.43, 7.64], [-0.37, 2.14, 7.62], [-0.37, 0.97, 7.62], [-0.36, 3.32, 7.61], [-1.33, 6.43, 8.26], [2.66, 10.71, 9.42], [-0.95, 4.3, 10.26], [4.55, 8.56, 10.26], [1.78, 10.71, 10.2], [-3.69, 6.42, 10.27], [-3.69, 5.25, 10.27], [-3.7, 7.6, 10.27], [0.9, 10.71, 10.98], [-0.58, 6.43, 12.23], [1.25, 8.57, 12.97], [-4.25, 4.28, 12.97], [-1.5, 6.43, 12.97], [-1.5, 2.14, 12.97], [4.0, 9.53, 12.97], [-1.5, 3.32, 12.97], [-2.42, 6.43, 13.71], [1.59, 10.71, 14.92], [-2.08, 4.28, 15.66], [3.42, 8.57, 15.66], [0.67, 10.71, 15.66], [-4.84, 6.43, 15.66], [-4.84, 5.24, 15.66], [-4.84, 7.61, 15.66], [-0.25, 2.14, 16.4], [-1.75, 6.43, 17.61], [0.08, 8.57, 18.35], [-5.42, 4.28, 18.35], [-2.67, 6.43, 18.35], [-2.67, 2.14, 18.35], [2.84, 9.53, 18.35], [-2.67, 3.32, 18.35], [-3.59, 6.43, 19.09], [0.42, 10.71, 20.44], [-3.24, 4.22, 20.92], [2.33, 8.61, 20.93], [-0.44, 2.15, 21.09], [-0.49, 6.41, 21.07], [-0.5, 5.23, 21.08], [-0.47, 7.58, 21.08], [-1.39, 2.15, 21.8], [-2.35, 6.43, 24.66], [4.77, 8.72, 23.65], [-0.93, 4.22, 23.59], [-3.52, 6.39, 24.71], [1.88, 10.7, 23.92], [1.93, 9.53, 23.85], [-3.67, 3.31, 24.01], [-4.7, 6.35, 24.75], [0.84, 8.12, 36.18], [3.98, 7.51, 35.2], [2.01, 6.28, 33.7], [2.8, 9.34, 32.86], [2.01, 6.28, 30.27], [2.85, 9.34, 29.41], [0.82, 8.16, 27.97], [1.65, 11.16, 26.95], [-1.52, 11.79, 36.18], [1.63, 11.18, 35.2], [-0.35, 9.96, 33.7], [-5.07, 4.44, 32.86], [-0.35, 9.95, 30.24], [-5.13, 4.38, 29.53], [-1.5, 11.77, 27.87], [-6.27, 6.3, 27.11], [-3.09, 5.67, 36.18], [0.05, 5.06, 35.2], [-1.92, 3.84, 33.7], [-1.14, 6.89, 32.86], [-1.89, 3.78, 30.29], [-1.1, 6.93, 29.52], [-3.1, 5.63, 28.26], [-2.47, 8.65, 26.96], [-3.88, 15.46, 36.18], [-6.23, 6.28, 35.2], [-2.7, 13.63, 33.7], [-7.42, 8.12, 32.86], [-2.68, 13.57, 30.36], [-7.35, 8.2, 29.56], [-3.87, 15.49, 28.36], [-8.65, 9.98, 27.0], [-5.45, 9.34, 36.18], [-2.3, 8.73, 35.2], [-4.28, 7.51, 33.7], [-3.49, 10.56, 32.86], [-4.28, 7.55, 30.34], [-3.48, 10.57, 29.45], [-5.48, 9.39, 27.91], [-4.54, 12.47, 27.0], [-0.73, 2.0, 36.18], [-8.59, 9.95, 35.2], [-10.56, 8.73, 33.7], [1.22, 3.22, 32.86], [-10.61, 8.8, 30.32], [1.17, 3.23, 29.41], [-0.75, 2.01, 27.74], [0.02, 5.18, 26.98], [-7.81, 13.01, 36.18], [-4.66, 12.4, 35.2], [-6.63, 11.18, 33.7], [-5.85, 14.24, 32.86], [-6.64, 11.19, 30.26], [-5.9, 14.19, 29.54], [-7.8, 12.97, 27.94], [4.08, 7.38, 26.99]], "relaxed_positions_A": [[-4.84, 14.99, 7.02], [-3.15, 8.49, 7.59], [-3.15, 12.93, 7.59], [-5.83, 6.43, 7.64], [-0.37, 10.71, 7.62], [-0.37, 9.53, 7.62], [-0.36, 11.89, 7.61], [-6.83, 6.43, 8.26], [-2.85, 10.71, 9.42], [-0.95, 12.86, 10.26], [-0.95, 8.56, 10.26], [-3.72, 10.71, 10.2], [-3.69, 14.99, 10.27], [-3.69, 13.82, 10.27], [-9.2, 7.6, 10.27], [-4.6, 10.71, 10.98], [-6.08, 6.43, 12.23], [-4.25, 8.57, 12.97], [-4.25, 12.85, 12.97], [-7.0, 6.43, 12.97], [-1.5, 10.71, 12.97], [-1.5, 9.53, 12.97], [-1.5, 11.89, 12.97], [-7.92, 6.43, 13.71], [-3.92, 10.71, 14.92], [-2.08, 12.85, 15.66], [-2.08, 8.57, 15.66], [-4.84, 10.71, 15.66], [-4.84, 14.99, 15.66], [-4.84, 13.81, 15.66], [-4.84, 16.18, 15.66], [-0.25, 10.71, 16.4], [-7.25, 6.43, 17.61], [-5.42, 8.57, 18.35], [-5.42, 12.85, 18.35], [-8.17, 6.43, 18.35], [-2.67, 10.71, 18.35], [-2.67, 9.53, 18.35], [-2.67, 11.89, 18.35], [-3.59, 14.99, 19.09], [-5.04, 10.69, 20.33], [-3.26, 12.79, 21.12], [-3.18, 8.55, 21.14], [-0.46, 10.71, 21.07], [-6.03, 6.44, 21.15], [-6.07, 5.26, 21.13], [-5.98, 7.62, 21.17], [-1.35, 10.7, 21.84], [-8.17, 6.41, 24.28], [-0.75, 8.44, 23.74], [-1.05, 12.69, 23.93], [-3.83, 14.99, 24.45], [-3.69, 10.66, 23.89], [-3.41, 9.52, 23.97], [-3.98, 11.8, 23.84], [-4.99, 14.98, 24.64], [0.66, 6.43, 7.02], [-8.65, 8.49, 7.59], [2.35, 4.36, 7.59], [-5.83, 15.0, 7.64], [-5.87, 10.71, 7.62], [-5.87, 9.53, 7.62], [-5.87, 11.89, 7.61], [-6.83, 15.0, 8.26], [-8.35, 10.71, 9.42], [-6.45, 12.86, 10.26], [-6.45, 8.56, 10.26], [-9.23, 10.71, 10.2], [1.81, 6.42, 10.27], [1.81, 5.25, 10.27], [1.8, 7.6, 10.27], [0.9, 2.14, 10.98], [-6.08, 14.99, 12.23], [-9.75, 8.57, 12.97], [1.25, 4.28, 12.97], [4.0, 6.43, 12.97], [-7.0, 10.71, 12.97], [-7.0, 9.53, 12.97], [-7.0, 11.89, 12.97], [3.08, 6.43, 13.71], [-9.42, 10.71, 14.92], [-7.59, 12.85, 15.66], [-7.59, 8.57, 15.66], [0.67, 2.14, 15.66], [0.67, 6.43, 15.66], [0.67, 5.24, 15.66], [0.67, 7.61, 15.66], [-5.76, 10.71, 16.4], [3.76, 6.43, 17.61], [-10.92, 8.57, 18.35], [0.08, 4.28, 18.35], [2.84, 6.43, 18.35], [-8.17, 10.71, 18.35], [-8.17, 9.53, 18.35], [-8.17, 11.89, 18.35], [1.92, 6.43, 19.09], [0.48, 2.15, 20.27], [2.3, 4.33, 21.02], [-8.67, 8.62, 21.09], [-5.94, 10.72, 21.08], [-5.93, 15.0, 21.06], [-5.96, 13.83, 21.06], [-5.9, 16.18, 21.06], [-6.84, 10.74, 21.84], [2.72, 6.48, 23.06], [-6.27, 8.7, 23.93], [-6.7, 12.87, 23.87], [1.71, 6.32, 23.66], [-9.26, 10.66, 23.64], [-9.09, 9.5, 23.83], [1.58, 3.24, 23.48], [0.72, 6.18, 24.26], [-4.84, 6.43, 7.02], [2.35, 8.49, 7.59], [-3.15, 4.36, 7.59], [-0.33, 6.43, 7.64], [-0.37, 2.14, 7.62], [-0.37, 0.97, 7.62], [-0.36, 3.32, 7.61], [-1.33, 6.43, 8.26], [2.66, 10.71, 9.42], [-0.95, 4.3, 10.26], [4.55, 8.56, 10.26], [1.78, 10.71, 10.2], [-3.69, 6.42, 10.27], [-3.69, 5.25, 10.27], [-3.7, 7.6, 10.27], [0.9, 10.71, 10.98], [-0.58, 6.43, 12.23], [1.25, 8.57, 12.97], [-4.25, 4.28, 12.97], [-1.5, 6.43, 12.97], [-1.5, 2.14, 12.97], [4.0, 9.53, 12.97], [-1.5, 3.32, 12.97], [-2.42, 6.43, 13.71], [1.59, 10.71, 14.92], [-2.08, 4.28, 15.66], [3.42, 8.57, 15.66], [0.67, 10.71, 15.66], [-4.84, 6.43, 15.66], [-4.84, 5.24, 15.66], [-4.84, 7.61, 15.66], [-0.25, 2.14, 16.4], [-1.75, 6.43, 17.61], [0.08, 8.57, 18.35], [-5.42, 4.28, 18.35], [-2.67, 6.43, 18.35], [-2.67, 2.14, 18.35], [2.84, 9.53, 18.35], [-2.67, 3.32, 18.35], [-3.59, 6.43, 19.09], [0.44, 10.72, 20.31], [-3.27, 4.32, 21.08], [2.32, 8.54, 21.01], [-0.46, 2.16, 20.99], [-0.48, 6.41, 21.02], [-0.51, 5.24, 21.01], [-0.45, 7.59, 21.03], [-1.39, 2.16, 21.7], [-2.82, 6.41, 23.15], [4.63, 8.69, 23.66], [-1.11, 4.18, 23.72], [-3.83, 6.39, 23.76], [1.74, 10.67, 23.63], [1.82, 9.5, 23.59], [-3.83, 3.28, 23.72], [-4.84, 6.37, 24.36], [0.87, 8.14, 36.17], [4.02, 7.53, 35.19], [2.05, 6.31, 33.69], [2.83, 9.36, 32.85], [2.03, 6.3, 30.28], [2.88, 9.35, 29.35], [0.82, 8.19, 27.89], [1.69, 11.17, 26.81], [-1.49, 11.82, 36.17], [1.66, 11.2, 35.19], [-0.31, 9.98, 33.69], [-5.03, 4.47, 32.85], [-0.32, 10.0, 30.17], [-5.06, 4.45, 29.37], [-1.46, 11.79, 27.68], [-6.19, 6.32, 26.97], [-3.06, 5.7, 36.17], [0.09, 5.08, 35.19], [-1.88, 3.86, 33.69], [-1.1, 6.92, 32.85], [-1.89, 3.83, 30.18], [-1.11, 6.94, 29.45], [-3.03, 5.67, 27.92], [-2.55, 8.75, 26.93], [-3.85, 15.49, 36.17], [-6.2, 6.31, 35.19], [-2.67, 13.65, 33.69], [-7.39, 8.14, 32.85], [-2.65, 13.6, 30.29], [-7.31, 8.18, 29.47], [-3.83, 15.5, 28.16], [-8.73, 9.94, 26.88], [-5.42, 9.37, 36.17], [-2.27, 8.75, 35.19], [-4.24, 7.53, 33.69], [-3.46, 10.59, 32.85], [-4.24, 7.54, 30.27], [-3.47, 10.6, 29.34], [-5.53, 9.43, 27.73], [-4.48, 12.54, 26.88], [-0.7, 2.02, 36.17], [-8.56, 9.98, 35.19], [-10.53, 8.76, 33.69], [1.26, 3.24, 32.85], [-10.54, 8.8, 30.29], [1.23, 3.24, 29.35], [-0.73, 2.01, 27.64], [0.23, 5.21, 26.97], [-7.78, 13.04, 36.17], [-4.63, 12.43, 35.19], [-6.6, 11.21, 33.69], [-5.82, 14.26, 32.85], [-6.61, 11.2, 30.17], [-5.86, 14.23, 29.49], [-7.72, 12.98, 27.79], [4.07, 7.4, 27.03]], "largest_force_eV_per_A": 0.079}, "notes_on_the_results": {"warnings": ["The interface has rearranged, moving an atom of N in KN₃ by 1.3 Å. The work includes that, and another search could end elsewhere."]}, "run_times": ["structure search with the learned potential PET-MAD and D3 (224 atoms): 916 s on 16 vCPUs (AMD EPYC).", "r²SCAN+rVV10 potentials and edges of a bulk crystal in our DFT code (8 atoms): 4 s on 16 vCPUs (AMD EPYC).", "HSE06 band edges of a bulk crystal in our DFT code (8 atoms): 11 s on 16 vCPUs (AMD EPYC).", "r²SCAN+rVV10 relaxation of a slab in our DFT code, 2 runs (56 to 224 atoms): 144 to 3,747 s each on 16 vCPUs (AMD EPYC).", "r²SCAN+rVV10 relaxation of a slab in our DFT code (224 atoms): 3,082 s on 16 vCPUs (AMD EPYC).", "r²SCAN+rVV10 single point of a slab in our DFT code (224 atoms): 642 s on 60 vCPUs (AMD EPYC).", "r²SCAN+rVV10 relaxation of a slab in our DFT code (168 atoms): 81 s on 16 vCPUs (AMD EPYC).", "r²SCAN+rVV10 single point of a slab in our DFT code (168 atoms): 145 s on 16 vCPUs (AMD EPYC).", "r²SCAN+rVV10 single point of a slab in our DFT code (56 atoms): 315 s on 16 vCPUs (AMD EPYC).", "a step, with no result as it stopped with an error, 2 runs: 469 to 481 s each on 16 vCPUs (AMD EPYC)."]}